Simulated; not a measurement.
{"material": "R-3m Th₃N₄(0001) on P-62m CaAgP(0001)", "family": "junctions of semiconductors and insulators", "design": {"substrate": "CaAgP", "film": "Th3N4", "fit": 1}, "method": "One abrupt interface between two stoichiometric slabs in vacuum, at 0 K, with the film strained to the substrate. Indices are on the axes of each space group's standard setting. Each crystal was relaxed beforehand in r²SCAN+rVV10 in VASP. The learned potential PET-MAD ranked its faces and endings, and with D3 chose the arrangement, and but for magnetic metals and some other magnets set the film's thinning and inner displacements and each slab's far face, which DFT holds as they are. r²SCAN+rVV10 in our DFT code (PAW, 480 eV, dipole correction) relaxed up to 6 Å on each side of the interface, and the same atoms of each slab alone, for up to three pairs of endings. The values are those of the pair with the highest work of separation less the cost of its two cuts, which is the potential's less what the bare slabs gain in DFT. Band edges are those of the unstrained bulk crystals in HSE06, plus any spin–orbit shift from r²SCAN in VASP, lined up by the atoms' potentials in each slab's middle, and followed to the interface along any field there.", "check_against_measurements": {"summary": "The valence offsets were compared with published measurements on 103 pairs, whatever face was measured, and the conduction offsets on 40, many of them derived from measured gaps. They were 0.91 and 0.93 eV off (root mean square). Half of the valence offsets were within 0.38 eV, but 19 missed by over 1 eV, and the worst by 3.9 eV. Sorted afterwards, those with a face that is said to be made neutral by a partly filled plane, or with a warning of a field, did no better than predicting no change, and those with a gap of over 6 eV were about 1.2 eV off. The work and the dipole are unchecked. About a fifth of the library was added after this comparison: most of its magnets, ordered alloys and semimetals, every crystal of over 24 atoms, and those with Pr, Nd or a noble gas.", "properties": {"valence offset": {"bar": "missed, with a mean error in a change of 0.92 eV, against a bar of 0.35 and 1.76 for predicting no change", "least_change_taken_as_resolved": "0.95 eV"}, "conduction offset": {"bar": "missed, with a mean error in a change of 0.70 eV, against a bar of 0.35 and 1.42 for predicting no change", "least_change_taken_as_resolved": "0.95 eV"}}}, "known_limit": "Our DFT code often warns that a k-mesh, which is shifted off Γ, lacks the crystal's symmetry. For 107 bulk crystals with that warning, the HSE06 gaps were within 0.1 eV of VASP's. Its effect on the slabs is untested.", "warnings": ["Nothing tests how far the two crystals would react in time, or whether this interface could be grown. Other faces, endings or oxygen contents can give very different values."], "caution": "Some of these results are doubtful; see the notes after them.", "substrate": {"formula": "CaAgP", "space_group": "P-62m", "lattice_lengths_A": [7.004, 7.004, 4.173], "face": "(0001)", "cells_in_the_ending": 2, "outer_planes_before_relaxing": "Ca₃P, Ag₆P₄ at 2.1 Å", "on_the_relaxed_bare_face": "each element's outermost atom lies at a depth of 0.0 Å for P, 0.3 Å for Ca and 2.1 Å for Ag", "hse06_gap_eV": 0.14, "r2scan_rvv10_gap_without_spin_orbit_coupling_eV": 0.08, "spin_orbit_coupling_included": true, "bare_ionisation_energy_eV": 2.26, "bare_electron_affinity_eV": 2.11}, "film": {"formula": "Th3N4", "space_group": "R-3m", "lattice_lengths_A": [3.872, 3.872, 27.299], "face": "(0001)", "cells_in_the_ending": 1, "outer_planes_before_relaxing": "N, Th at 0.6 Å, N at 2.4 Å", "on_the_relaxed_bare_face": "each element's outermost atom lies at a depth of 0.0 Å for N and 0.1 Å for Th", "note": "The lattice lengths are the unstrained crystal's, and the bare levels the strained film's.", "hse06_gap_eV": 2.23, "r2scan_rvv10_gap_without_spin_orbit_coupling_eV": 1.74, "spin_orbit_coupling_included": true, "bare_ionisation_energy_eV": 4.65, "bare_electron_affinity_eV": 2.41}, "fit": "6 cells of Th₃N₄(0001) on 2 of CaAgP(0001), with [10-10] along [2-1-10], in 85.0 Å² and 192 atoms; the film is strained by +4.4% and +4.4% in the plane and −4.8% along its normal", "values": {"valence_offset_eV": -2.25, "conduction_offset_eV": -0.15, "work_of_separation_J_per_m2": 1.09, "shortest_distance_across_A": 2.35, "interface_dipole_eV": 0.14, "alignment": "a broken gap (type III), with the lower conduction edge in Th₃N₄ and the higher valence edge in CaAgP"}, "standard_errors": {"valence_offset_eV": 0.2, "conduction_offset_eV": 0.2, "interface_dipole_eV": 0.2}, "definitions": {"valence_offset_eV": "The film's valence edge less the substrate's.", "conduction_offset_eV": "The film's conduction edge less the substrate's.", "work_of_separation_J_per_m2": "The energy to part the interface into two relaxed slabs, with the film still strained.", "shortest_distance_across_A": "The shortest distance between an atom of the substrate and one of the film.", "interface_dipole_eV": "How far joining raises the film's levels against the substrate's, from where a common vacuum level puts them.", "standard_errors": "Rough allowances for tied endings, a field in a slab, charge in r²SCAN's bands or a semimetal's gap on the k-mesh. They aren't statistical, and leave out the method's own error."}, "search": ["the learned potential PET-MAD, with D3's dispersion, relaxed 32 placings, and has a work of separation of 1.00 J/m² for this one", "CaAgP(0001) is made neutral by a partly filled outer plane, and ends, before relaxing and in 2 cells of its face, in Ca₃P, Ag₆P₄ at 2.1 Å", "Th₃N₄ ends, before relaxing and in one cell of its face, in N, Th at 0.6 Å, N at 2.4 Å"], "other_endings": [], "bonding": "shortest distance across 2.35 Å (N–Ca, the film's atom first); contacts within 1.17 times their covalent radii and 0.7 Å of both atoms' shortest: N–Ca 3.5 per nm² at 2.35–2.44 Å, Th–P 3.5 per nm² at 3.01–3.40 Å", "structure": {"cell_A": [[-3.502, 6.066, 0.0], [-10.506, -6.066, 0.0], [0.0, 0.0, 56.0]], "symbols": "Ca Ca P Ca Ag Ag Ag P P Ag Ag Ag P P Ca Ca Ca P Ca Ca Ca P Ag Ag Ag P P Ag Ag Ag P P Ca Ca Ca P Ca Ca Ca P Ag Ag Ag P P Ag Ag Ag P P Ca Ca Ca P Ca Ca Ca P Ag Ag Ag P P Ag Ag Ag P P Ca Ca Ca P Ca Ca Ca P Ag Ag Ag P P Ag Ag Ag P P Ca Ca Ca P Ca Ca Ca P Ag Ag Ag P P Ag Ag Ag P P Ca Ca Ca P N Th N Th N Th N N Th N Th N Th N N Th N Th N Th N N Th N Th N Th N N Th N Th N Th N N Th N Th N Th N N Th N Th N Th N N Th N Th N Th N N Th N Th N Th N N Th N Th N Th N N Th N Th N Th N N Th N Th N Th N", "substrate_atoms": 108, "positions_from_the_learned_potential_A": [[-1.36, 2.35, 6.82], [-5.05, 3.7, 6.83], [-13.96, -0.08, 6.51], [-11.18, 0.16, 6.83], [-13.14, -1.5, 8.68], [-1.81, -0.0, 8.71], [-6.12, 1.55, 8.85], [-7.01, 4.03, 8.72], [-3.53, 2.02, 8.6], [-6.05, -1.65, 8.72], [-8.79, 0.01, 8.85], [-9.6, -4.5, 8.7], [-10.49, -2.0, 8.6], [-10.49, 2.02, 8.71], [-1.46, 2.53, 10.74], [-4.09, -0.02, 10.73], [-4.94, 3.59, 10.77], [-0.02, 0.03, 10.77], [-8.45, 2.49, 10.77], [-11.15, 0.01, 10.77], [-8.45, -2.53, 10.73], [-6.97, -0.05, 10.65], [-13.13, -1.52, 12.83], [-1.76, 0.0, 12.83], [-6.12, 1.52, 12.83], [-7.0, 4.04, 12.83], [-3.5, 2.02, 12.83], [-6.12, -1.52, 12.83], [-8.76, 0.0, 12.83], [-9.63, -4.54, 12.83], [-10.51, -2.02, 12.83], [-7.0, -4.04, 12.83], [-1.44, 2.5, 14.91], [-4.11, -0.0, 14.91], [-4.95, 3.56, 14.91], [0.0, 0.0, 14.91], [-8.45, 2.5, 14.91], [-11.12, -0.0, 14.91], [-8.45, -2.5, 14.91], [-7.0, -0.0, 14.91], [-13.13, -1.52, 17.0], [-1.76, 0.0, 17.0], [-6.12, 1.52, 17.0], [-7.0, 4.04, 17.0], [-3.5, 2.02, 17.0], [-6.12, -1.52, 17.0], [-8.76, 0.0, 17.0], [-9.63, -4.54, 17.0], [-10.51, -2.02, 17.0], [-7.0, -4.04, 17.0], [-1.44, 2.5, 19.09], [-4.11, -0.0, 19.09], [-4.95, 3.56, 19.09], [0.0, 0.0, 19.09], [-8.45, 2.5, 19.09], [-11.12, -0.0, 19.09], [-8.45, -2.5, 19.09], [-7.0, -0.0, 19.09], [-13.13, -1.52, 21.17], [-1.76, 0.0, 21.17], [-6.12, 1.52, 21.17], [-7.0, 4.04, 21.17], [-3.5, 2.02, 21.17], [-6.12, -1.52, 21.17], [-8.76, 0.0, 21.17], [-9.63, -4.54, 21.17], [-10.51, -2.02, 21.17], [-7.0, -4.04, 21.17], [-1.44, 2.5, 23.26], [-4.11, -0.0, 23.26], [-4.95, 3.56, 23.26], [0.0, 0.0, 23.26], [-8.45, 2.5, 23.26], [-11.12, -0.0, 23.26], [-8.45, -2.5, 23.26], [-7.0, -0.0, 23.26], [-13.13, -1.52, 25.34], [-1.76, 0.0, 25.34], [-6.12, 1.52, 25.34], [-7.0, 4.04, 25.34], [-3.5, 2.02, 25.34], [-6.12, -1.52, 25.34], [-8.76, 0.0, 25.34], [-9.63, -4.54, 25.34], [-10.51, -2.02, 25.34], [-7.0, -4.04, 25.34], [-1.45, 2.5, 27.42], [-4.13, 0.01, 27.42], [-4.94, 3.55, 27.45], [-13.98, -0.04, 27.5], [-8.46, 2.51, 27.44], [-11.11, -0.02, 27.45], [-8.45, -2.49, 27.42], [-7.01, 0.01, 27.42], [-2.59, 4.48, 29.58], [-1.75, 0.02, 29.39], [-6.04, 1.59, 29.51], [-3.47, -2.0, 29.5], [-3.44, 2.06, 29.46], [-6.11, -1.54, 29.51], [-8.86, -0.04, 29.5], [-9.65, -4.54, 29.39], [-10.57, -2.05, 29.46], [-7.04, -4.06, 29.5], [-4.11, 0.14, 31.35], [-8.36, 2.34, 31.34], [-8.57, -2.43, 31.35], [-6.96, -0.06, 31.53], [-9.35, -4.01, 49.49], [-8.18, -2.0, 49.08], [-10.5, -1.98, 47.29], [-9.36, -4.02, 46.17], [-8.18, -1.99, 45.06], [-10.52, -1.98, 43.27], [-9.35, -4.01, 42.79], [-10.51, -1.98, 40.89], [-9.34, -4.0, 40.41], [-8.18, -1.98, 38.62], [-10.65, 1.71, 37.57], [-9.21, -3.96, 36.59], [-9.19, -0.01, 34.19], [-8.32, -2.28, 33.67], [-2.34, 0.03, 49.49], [-11.68, -4.02, 49.08], [-3.5, 2.06, 47.29], [-2.35, 0.02, 46.17], [-11.68, -4.01, 45.06], [-3.51, 2.06, 43.27], [-2.34, 0.04, 42.79], [-3.51, 2.06, 40.89], [-2.34, 0.04, 40.41], [-11.68, -4.01, 38.62], [-10.61, -5.87, 37.41], [-2.46, -0.06, 36.59], [-12.89, -1.91, 33.66], [-11.76, -3.88, 34.2], [-12.85, -1.99, 49.49], [-11.68, 0.02, 49.08], [-10.5, -6.02, 47.29], [-2.35, 4.07, 46.17], [-11.68, 0.03, 45.06], [-10.52, -6.03, 43.27], [-12.85, -1.98, 42.79], [-10.51, -6.03, 40.89], [-12.84, -1.98, 40.41], [-11.68, 0.04, 38.62], [-10.14, -2.04, 37.52], [-13.81, -0.33, 35.24], [-9.37, -4.32, 34.32], [-11.46, -0.05, 33.61], [-5.85, -1.99, 49.49], [-4.68, 0.02, 49.08], [-7.0, 0.04, 47.29], [-5.86, -2.0, 46.17], [-4.67, 0.03, 45.06], [-7.01, 0.04, 43.27], [-5.84, -1.98, 42.79], [-7.01, 0.04, 40.89], [-5.84, -1.98, 40.41], [-4.68, 0.04, 38.62], [-6.65, 4.02, 37.58], [-6.92, -0.13, 35.18], [-5.89, 1.9, 34.19], [-4.37, 0.0, 33.67], [-5.85, 2.05, 49.49], [-4.68, 4.07, 49.08], [-3.5, -1.98, 47.29], [-5.86, 2.04, 46.17], [-4.67, 4.08, 45.06], [-3.51, -1.98, 43.27], [-5.84, 2.06, 42.79], [-3.51, -1.98, 40.89], [-5.84, 2.06, 40.41], [-4.68, 4.08, 38.62], [-3.65, 1.7, 37.51], [-5.73, 2.17, 36.54], [-2.06, -0.11, 34.32], [-4.72, 3.84, 33.61], [-9.35, 0.03, 49.49], [-8.18, 2.05, 49.08], [-7.0, -4.0, 47.29], [-9.36, 0.02, 46.17], [-8.18, 2.06, 45.06], [-7.01, -4.0, 43.27], [-9.35, 0.04, 42.79], [-7.01, -4.0, 40.89], [-9.34, 0.04, 40.41], [-8.18, 2.06, 38.62], [-7.15, 0.27, 37.37], [-9.5, -0.01, 36.54], [-5.99, -1.73, 33.91], [-8.32, 2.3, 33.77]], "relaxed_positions_A": [[-1.36, 2.35, 6.82], [-5.05, 3.7, 6.83], [-13.96, -0.08, 6.51], [-11.18, 0.16, 6.83], [-13.14, -1.5, 8.68], [-1.81, -0.0, 8.71], [-6.12, 1.55, 8.85], [-7.01, 4.03, 8.72], [-3.53, 2.02, 8.6], [-6.05, -1.65, 8.72], [-8.79, 0.01, 8.85], [-9.6, -4.5, 8.7], [-10.49, -2.0, 8.6], [-10.49, 2.02, 8.71], [-1.46, 2.53, 10.74], [-4.09, -0.02, 10.73], [-4.94, 3.59, 10.77], [-0.02, 0.03, 10.77], [-8.45, 2.49, 10.77], [-11.15, 0.01, 10.77], [-8.45, -2.53, 10.73], [-6.97, -0.05, 10.65], [-13.13, -1.52, 12.83], [-1.76, 0.0, 12.83], [-6.12, 1.52, 12.83], [-7.0, 4.04, 12.83], [-3.5, 2.02, 12.83], [-6.12, -1.52, 12.83], [-8.76, 0.0, 12.83], [-9.63, -4.54, 12.83], [-10.51, -2.02, 12.83], [-7.0, -4.04, 12.83], [-1.44, 2.5, 14.91], [-4.11, 0.0, 14.91], [-4.95, 3.56, 14.91], [0.0, 0.0, 14.91], [-8.45, 2.5, 14.91], [-11.12, 0.0, 14.91], [-8.45, -2.5, 14.91], [-7.0, 0.0, 14.91], [-13.13, -1.52, 17.0], [-1.76, 0.0, 17.0], [-6.12, 1.52, 17.0], [-7.0, 4.04, 17.0], [-3.5, 2.02, 17.0], [-6.12, -1.52, 17.0], [-8.76, 0.0, 17.0], [-9.63, -4.54, 17.0], [-10.51, -2.02, 17.0], [-7.0, -4.04, 17.0], [-1.44, 2.5, 19.09], [-4.11, 0.0, 19.09], [-4.95, 3.56, 19.09], [0.0, 0.0, 19.09], [-8.45, 2.5, 19.09], [-11.12, 0.0, 19.09], [-8.45, -2.5, 19.09], [-7.0, 0.0, 19.09], [-13.13, -1.52, 21.17], [-1.76, 0.0, 21.17], [-6.12, 1.52, 21.17], [-7.0, 4.04, 21.17], [-3.5, 2.02, 21.17], [-6.12, -1.52, 21.17], [-8.76, 0.0, 21.17], [-9.63, -4.54, 21.17], [-10.51, -2.02, 21.17], [-7.0, -4.04, 21.17], [-1.44, 2.5, 23.26], [-4.11, 0.0, 23.26], [-4.95, 3.56, 23.26], [0.0, 0.0, 23.26], [-8.45, 2.5, 23.26], [-11.12, 0.0, 23.26], [-8.45, -2.5, 23.26], [-7.0, 0.0, 23.26], [-13.13, -1.52, 25.34], [-1.76, 0.0, 25.34], [-6.12, 1.52, 25.34], [-7.0, 4.04, 25.34], [-3.5, 2.02, 25.34], [-6.12, -1.52, 25.34], [-8.76, 0.0, 25.34], [-9.63, -4.54, 25.34], [-10.51, -2.02, 25.34], [-7.0, -4.04, 25.34], [-1.44, 2.49, 27.41], [-4.13, 0.0, 27.42], [-4.93, 3.55, 27.45], [-13.99, -0.03, 27.48], [-8.45, 2.5, 27.44], [-11.11, -0.02, 27.45], [-8.44, -2.49, 27.42], [-7.01, 0.02, 27.43], [-2.58, 4.47, 29.48], [-1.75, 0.01, 29.36], [-6.03, 1.6, 29.48], [-3.48, -2.01, 29.51], [-3.44, 2.05, 29.48], [-6.12, -1.53, 29.47], [-8.88, -0.05, 29.47], [-9.64, -4.54, 29.36], [-10.56, -2.06, 29.48], [-7.02, -4.06, 29.51], [-4.11, 0.11, 31.33], [-8.35, 2.33, 31.32], [-8.54, -2.45, 31.33], [-6.96, -0.07, 31.56], [-9.37, -3.99, 49.47], [-8.2, -1.98, 49.05], [-10.52, -1.96, 47.26], [-9.38, -4.0, 46.14], [-8.2, -1.97, 45.04], [-10.54, -1.96, 43.25], [-9.37, -3.99, 42.76], [-10.53, -1.96, 40.87], [-9.36, -3.98, 40.38], [-8.2, -1.96, 38.59], [-10.64, 1.8, 37.54], [-9.24, -3.94, 36.61], [-9.16, -0.02, 34.14], [-8.35, -2.3, 33.67], [-2.36, 0.05, 49.47], [-11.7, -4.0, 49.05], [-3.52, 2.08, 47.26], [-2.37, 0.04, 46.14], [-11.7, -3.99, 45.04], [-3.53, 2.08, 43.25], [-2.36, 0.06, 42.76], [-3.53, 2.08, 40.87], [-2.36, 0.06, 40.38], [-11.7, -3.99, 38.59], [-10.61, -5.87, 37.41], [-2.46, -0.03, 36.61], [-12.9, -1.91, 33.63], [-11.79, -3.83, 34.3], [-12.87, -1.97, 49.47], [-11.7, 0.04, 49.05], [-10.52, -6.0, 47.26], [-2.37, 4.09, 46.14], [-11.7, 0.05, 45.04], [-10.54, -6.01, 43.25], [-12.87, -1.97, 42.76], [-10.53, -6.01, 40.87], [-12.86, -1.96, 40.38], [-11.7, 0.06, 38.59], [-10.23, -2.01, 37.45], [-13.8, -0.34, 35.24], [-9.38, -4.34, 34.31], [-11.44, -0.05, 33.67], [-5.87, -1.97, 49.47], [-4.7, 0.04, 49.05], [-7.02, 0.06, 47.26], [-5.88, -1.98, 46.14], [-4.69, 0.05, 45.04], [-7.03, 0.06, 43.25], [-5.86, -1.97, 42.76], [-7.03, 0.06, 40.87], [-5.86, -1.96, 40.38], [-4.7, 0.06, 38.59], [-6.73, 4.05, 37.54], [-6.92, -0.14, 35.19], [-5.9, 1.87, 34.14], [-4.33, 0.02, 33.67], [-5.87, 2.07, 49.47], [-4.7, 4.09, 49.05], [-3.52, -1.96, 47.26], [-5.88, 2.06, 46.14], [-4.69, 4.1, 45.04], [-3.53, -1.96, 43.25], [-5.86, 2.08, 42.76], [-3.53, -1.96, 40.87], [-5.86, 2.08, 40.38], [-4.7, 4.1, 38.59], [-3.64, 1.8, 37.45], [-5.78, 2.17, 36.55], [-2.05, -0.11, 34.31], [-4.73, 3.82, 33.67], [-9.37, 0.05, 49.47], [-8.2, 2.07, 49.05], [-7.02, -3.98, 47.26], [-9.38, 0.04, 46.14], [-8.2, 2.08, 45.04], [-7.03, -3.98, 43.25], [-9.37, 0.06, 42.76], [-7.03, -3.98, 40.87], [-9.36, 0.06, 40.38], [-8.2, 2.08, 38.59], [-7.14, 0.26, 37.37], [-9.49, 0.03, 36.55], [-6.0, -1.72, 33.89], [-8.32, 2.29, 33.77]], "largest_force_eV_per_A": 0.034}, "notes_on_the_results": {"warnings": ["CaAgP's bare levels, and so the dipole, are those of its partly filled plane, and may be far from a real surface's. So may the line-up, where the crystals hardly bond.", "In the slab of Th₃N₄, the elements' potentials have shifted from the bulk's by amounts that differ by 0.40 eV, and their mean places its edges.", "In r²SCAN's narrower gaps the two crystals' bands overlap, so charge that passes between them may make the offsets too small.", "The joined cell has rearranged, moving an atom of Th in Th₃N₄ by 2.7 Å, and another search could end elsewhere.", "Alone, the slab of Th₃N₄ has rearranged, moving an atom of N by 2.9 Å, much as in the joined cell. Its bare levels are that slab's, and the work is measured against it."]}, "run_times": ["structure search with the learned potential PET-MAD and D3 (192 atoms): 366 s on 16 vCPUs (Intel Xeon).", "r²SCAN+rVV10 potentials and edges of a bulk crystal in our DFT code, 2 runs (7 to 9 atoms): 6 to 7 s each on 16 vCPUs (AMD EPYC).", "HSE06 band edges of a bulk crystal in our DFT code, 2 runs (7 to 9 atoms): 7 to 9 s each on 16 vCPUs (AMD EPYC).", "r²SCAN+rVV10 relaxation of a slab in our DFT code, 3 runs (84 to 192 atoms): 115 to 1,422 s each on 16 vCPUs (AMD EPYC, Intel Xeon).", "r²SCAN+rVV10 single point of a slab in our DFT code, 3 runs (84 to 192 atoms): 65 to 523 s each on 16 vCPUs (AMD EPYC, Intel Xeon)."]}